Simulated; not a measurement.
{"formula": "Ba2Mg7H18", "space_group": "P-1", "property": "orbital make-up of the electronic states", "method": {"name": "r²SCAN, with Löwdin's projections of the states", "program": "our DFT code", "known_error": "In our tests on 61 crystals, our DFT code and VASP agreed within 0.05 eV on a centre and 1 point on a share nine times in ten, but another choice of orbitals often changes a share by 10 to 60% of itself, and typically moves a centre by 0.1 eV, or by 0.3 for an early metal's d and 0.7 for a metal's p."}, "notes": ["Our DFT code projects the states on free atoms' orbitals, made orthogonal by Löwdin's method, and our own script averages over energy, so counts and shares are approximate.", "A shell's centre is the mean energy of the middle 80% of its filled states, over all its element's atoms, and its marks are the means around their 10% and 90% points. Its count includes its share of the bonds, so a formally empty shell has one too.", "Energies are from the valence-band top, and states are counted down to −12 eV, or −17 for Ba 5p. A shell may have gaps between its marks, so its centre is a mean and needn't be a level. Weight in a distant band can pull a mark far out, and the centre too.", "The shares of the highest filled and the lowest empty state are means over any states that are degenerate with them. Those within 0.3 eV can differ, since a flatter band nearby can outweigh that state.", "The empty d shell of Ba is projected on for the shares, and not for the counts.", "The d shell of Ba is wide enough to take in part of the neighbours' states, so its weight in the filled states can be too high.", "These states are calculated without spin–orbit coupling, which would split Ba 5p.", "The remaining notes are on the crystal's structure and ground state.", "The gap in r²SCAN is typically 20 to 30% too narrow, by our tests."], "caution": "Some of these results are doubtful; see the notes after them.", "structure": {"cell": {"a": 6.814, "b": 7.018, "c": 7.246, "alpha": 94.03, "beta": 92.49, "gamma": 116.35}, "sites": [["Ba", "2i", 0.3155, 0.687, 0.1315], ["Mg", "1a", 0, 0, 0], ["Mg", "2i", 0.1763, 0.3764, 0.6919], ["Mg", "2i", 0.1865, 0.8651, 0.6759], ["Mg", "2i", 0.3915, 0.2665, 0.3766], ["H", "2i", 0.0752, 0.2801, 0.9241], ["H", "2i", 0.0969, 0.1336, 0.2574], ["H", "2i", 0.0998, 0.599, 0.7812], ["H", "2i", 0.107, 0.7732, 0.4246], ["H", "2i", 0.2752, 0.0026, 0.9369], ["H", "2i", 0.2953, 0.1731, 0.6196], ["H", "2i", 0.3244, 0.5109, 0.4742], ["H", "2i", 0.471, 0.5559, 0.818], ["H", "2i", 0.4916, 0.9237, 0.6831]], "relaxed_in": "r²SCAN", "starting_structure": "a guess, made by putting other elements into another crystal's structure, and relaxing or resizing it with learned potentials"}, "values": {"filled_shells": {"Ba 5p": {"electrons_per_atom": 6.0, "centre_eV": -11.44, "lower_mark_eV": -11.6, "upper_mark_eV": -10.8}, "H 1s": {"electrons_per_atom": 1.7, "centre_eV": -1.77, "lower_mark_eV": -4.3, "upper_mark_eV": -0.4}}, "shares_within_0.3_eV_of_the_valence_band_top_percent": {"H 1s": 91, "Ba 5d": 4, "the rest": 4}, "shares_within_0.3_eV_of_the_conduction_band_bottom_percent": {"Ba 5d": 55, "H 1s": 5, "the rest": 41}, "shares_of_the_highest_filled_state_percent": {"H 1s": 96, "Ba 5d": 1, "the rest": 3}, "shares_of_the_lowest_empty_state_percent": {"Ba 5d": 65, "H 1s": 4, "the rest": 31}}, "ground_state": {"method": "r²SCAN", "program": "our DFT code", "energy_above_hull_meV_per_atom": 0, "magnetic_order": "none"}, "notes_on_the_results": {"notes": ["The highest energy at which Ba 5p holds most of the states is −11.28 eV, and the next band begins 5.05 eV above that.", "The rest of the states lies in shells that aren't named, such as most elements' outer s, or in no orbital, as between the atoms. At the conduction-band bottom it is so large that the named shells are a poor description. Most metals' empty p shells aren't projected on, so their neighbours' counts and shares take in part of that weight."]}, "run_times": {"this_property": ["Our DFT code, r²SCAN single point with density of states, 2 runs (27 atoms, 4×4×4 k-mesh, 648-point k-mesh for the density of states): 27 to 76 s each on 16 vCPUs.", "Of these, the runs added for the analysis of the shells (methods run: r²SCAN) used 20 vCPU-minutes.", "Of these, the runs added for the analysis of the band edges (methods run: r²SCAN) used 7.2 vCPU-minutes.", "A calculation may also rest on runs that weren't added for it."]}}